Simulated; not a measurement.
{"material": "I4/m Ti₄O₅(101) on Cmc2₁ K₂Se₃(110)", "family": "metals on semiconductors and insulators", "design": {"substrate": "K2Se3", "film": "Ti4O5", "fit": 1}, "method": "One abrupt interface between two stoichiometric slabs in vacuum, at 0 K, with the film strained to the substrate. Indices are on the axes of each space group's standard setting. Each crystal was relaxed beforehand in r²SCAN+rVV10 in VASP. The learned potential PET-MAD ranked its faces and endings, and with D3 chose the arrangement, and but for magnetic metals and some other magnets set the film's thinning and inner displacements and each slab's far face, which DFT holds as they are. r²SCAN+rVV10 in our DFT code (PAW, 480 eV, dipole correction) relaxed up to 6 Å on each side of the interface, and the same atoms of each slab alone, for up to three pairs of endings. The values are those of the pair with the highest work of separation less the cost of its two cuts, which is the potential's less what the bare slabs gain in DFT. Band edges are those of the unstrained bulk crystals in HSE06, plus any spin–orbit shift from r²SCAN in VASP, lined up by the atoms' potentials in each slab's middle, and followed to the interface along any field there.", "check_against_measurements": {"summary": "The barriers were compared with published measurements on 249 pairs, whatever face was measured and with a pair's two barriers related by its measured gap, and were 0.45 eV off for electrons and 0.53 for holes (root mean square), with the largest misses on wide gaps. Their differences between two substrates under one metal beat predicting none, though for electrons only narrowly without the gaps of over 5 eV, but those between two metals on one substrate didn't: they were 0.44 eV off against 0.38, though 70% of those measured at 0.2 eV or more had the right sign. The works were compared with those of 62 pairs, mostly from liquid drops on ceramics or glass and then raised by 28% (the median by which the solid metals' calculated surface energies exceed their liquids' measured surface tensions), and were 0.76 J/m² too high on average, most of all on nitrides, SiC and diamond, and their differences were worse than predicting none (1.04 against 0.54 J/m²). The dipole is unchecked. Where two metals' barriers were calculated to differ by 0.65 eV or more, the measured difference was typically a third of that, so a ranking of metals is the calculation's, and may not hold in real contacts. The 25 electron barriers that were calculated at 0.6 eV or less, with 1.5 eV or more for holes, were 0.5 eV too low on average. About a fifth of the library was added after this comparison: most of its magnets, ordered alloys and semimetals, every crystal of over 24 atoms, and those with Pr, Nd or a noble gas. Eleven electron barriers with those metals, seven of them Cr's, were then 0.77 eV off, or 0.43 without Cr on BN, which was 2.2 eV too low. Three more were stopped unfinished.", "properties": {"electron barrier": {"bar": "missed, with an error in a change of substrate of 0.63 eV, against a bar of 0.40 and 1.31 for predicting no change", "least_change_taken_as_resolved": "0.65 eV"}, "hole barrier": {"bar": "missed, with an error in a change of substrate of 0.80 eV, against a bar of 0.40 and 1.71 for predicting no change", "least_change_taken_as_resolved": "0.8 eV"}}, "failed": {"a barrier's change between two metals on one substrate": "an error of 0.44 eV, against a bar of 0.40 and 0.38 for predicting no change", "work of separation": "an error in a change of 1.04 J/m², against a bar of 0.45 and 0.54 for predicting no change"}}, "known_limit": "Against measurements of liquid metals on crystals with a gap, this method's works of separation did worse than predicting no change. They are those of ideal, clean faces, and can be many times the measured ones, above all on diamond, SiC and nitrides.", "warnings": ["Nothing tests how far the two crystals would react in time, or whether this interface could be grown. Other faces, endings or oxygen contents can give very different values."], "caution": "Some of these results are doubtful; see the notes after them.", "substrate": {"formula": "K2Se3", "space_group": "Cmc2_1", "lattice_lengths_A": [7.626, 10.361, 7.578], "face": "(110)", "cells_in_the_ending": 1, "outer_planes_before_relaxing": "KSe, Se at 1.3 Å, KSe at 2.0 Å", "on_the_relaxed_bare_face": "each element's outermost atom lies at a depth of 0.0 Å for Se and 0.2 Å for K", "hse06_gap_eV": 1.48, "r2scan_rvv10_gap_without_spin_orbit_coupling_eV": 0.92, "spin_orbit_coupling_included": true, "bare_ionisation_energy_eV": 4.69, "bare_electron_affinity_eV": 3.2}, "film": {"formula": "Ti4O5", "space_group": "I4/m", "lattice_lengths_A": [6.59, 6.59, 4.143], "face": "(101)", "cells_in_the_ending": 1, "outer_planes_before_relaxing": "Ti, TiO at 0.5 Å, O at 1.0 Å, TiO at 1.5 Å", "on_the_relaxed_bare_face": "each element's outermost atom lies at a depth of 0.0 Å for O and 0.1 Å for Ti", "note": "The lattice lengths are the unstrained crystal's, and the bare levels the strained film's.", "bare_work_function_eV": 3.34}, "fit": "2 cells of Ti₄O₅(101) on 1 of K₂Se₃(110), with [010] along [1-10], in 48.7 Å² and 112 atoms; the film is strained by −2.4% and −2.6% in the plane and +3.3% along its normal", "values": {"electron_barrier_eV": 0.98, "hole_barrier_eV": 0.5, "work_of_separation_J_per_m2": 3.05, "shortest_distance_across_A": 2.41, "interface_dipole_eV": -0.84}, "standard_errors": {}, "definitions": {"electron_barrier_eV": "The substrate's conduction edge less the Fermi level.", "hole_barrier_eV": "The Fermi level less the substrate's valence edge.", "work_of_separation_J_per_m2": "The energy to part the interface into two relaxed slabs, with the film still strained.", "shortest_distance_across_A": "The shortest distance between an atom of the substrate and one of the film.", "interface_dipole_eV": "How far joining raises the film's levels against the substrate's, from where a common vacuum level puts them."}, "search": ["the learned potential PET-MAD, with D3's dispersion, relaxed 96 placings of 3 pairs of endings, and has a work of separation of 3.17 J/m² for this one", "K₂Se₃ ends, before relaxing and in one cell of its face, in KSe, Se at 1.3 Å, KSe at 2.0 Å", "Ti₄O₅ ends, before relaxing and in one cell of its face, in Ti, TiO at 0.5 Å, O at 1.0 Å, TiO at 1.5 Å"], "other_endings": ["in the same DFT with Ti₄O₅ ending in O, Ti at 0.4 Å, TiO at 0.9 Å, O at 1.4 Å, which ranks 0.99 J/m² behind: electron barrier 1.24 eV, hole barrier 0.24 eV, dipole −1.36 eV and work of separation 1.89 J/m², with a bare work function of 3.08 eV for Ti₄O₅ and Ti–Se nearest across (its joined cell's furthest atom, of Se, moved 2.60 Å; less sure, for charge in r²SCAN's own bands, a rearranged joined cell and the start of a reaction or of mixing)"], "bonding": "shortest distance across 2.41 Å (Ti–Se, the film's atom first); contacts within 1.17 times their covalent radii and 0.7 Å of both atoms' shortest: Ti–Se 16.4 per nm² at 2.41–2.89 Å, Ti–K 2.1 per nm² at 3.93 Å", "structure": {"cell_A": [[6.432, 0.0, 0.0], [0.0, 7.578, 0.0], [0.0, 0.0, 53.76]], "symbols": "K Se Se K Se Se K Se Se K K Se Se K Se Se K Se Se K K Se Se K Se Se K Se Se K K Se Se K Se Se K Se Se K O O Ti O Ti O Ti O Ti O O Ti O Ti O Ti O Ti O O Ti O Ti O Ti O Ti O O Ti O Ti O Ti O Ti O O Ti O Ti O Ti O Ti O O Ti O Ti O Ti O Ti O O Ti O Ti O Ti O Ti O O Ti O Ti O Ti O Ti", "substrate_atoms": 40, "positions_from_the_learned_potential_A": [[5.59, 0.12, 7.66], [2.4, 0.72, 7.42], [1.26, 2.32, 8.73], [2.05, 5.76, 9.55], [5.32, 4.9, 9.51], [0.54, 1.14, 10.68], [3.79, 2.06, 10.69], [4.73, 6.29, 11.37], [3.18, 4.92, 12.59], [0.0, 3.77, 12.67], [1.39, 7.56, 13.69], [4.65, 1.13, 13.77], [3.11, 2.54, 14.96], [4.04, 5.9, 15.64], [0.87, 4.92, 15.73], [2.43, 1.13, 16.78], [5.7, 2.11, 16.86], [0.19, 6.33, 17.55], [5.09, 4.92, 18.73], [1.92, 3.77, 18.81], [3.3, 7.56, 19.83], [0.13, 1.13, 19.91], [5.03, 2.54, 21.1], [5.95, 5.9, 21.79], [2.78, 4.92, 21.87], [4.35, 1.13, 22.92], [1.18, 2.11, 23.0], [2.1, 6.33, 23.69], [0.57, 4.92, 24.87], [3.83, 3.77, 24.96], [5.03, 7.46, 25.86], [1.68, 1.11, 26.1], [0.06, 2.63, 27.14], [1.36, 5.87, 27.92], [4.5, 5.07, 28.01], [1.14, 1.06, 31.09], [3.29, 2.07, 28.58], [4.29, 7.45, 31.43], [2.72, 4.4, 31.01], [5.96, 3.68, 30.34], [1.53, 4.35, 46.34], [3.99, 5.33, 45.62], [2.05, 5.82, 45.3], [3.39, 2.64, 45.02], [1.48, 3.14, 45.04], [2.82, 7.43, 44.43], [4.17, 4.24, 43.97], [2.16, 4.67, 43.71], [0.21, 5.23, 43.36], [4.73, 5.9, 42.93], [4.1, 3.09, 42.33], [2.14, 3.75, 41.82], [0.15, 4.33, 41.5], [4.55, 4.7, 41.14], [2.67, 5.39, 40.81], [0.82, 6.09, 40.49], [2.01, 2.61, 40.08], [3.27, 7.0, 39.82], [4.58, 3.81, 39.22], [0.75, 4.83, 38.77], [5.28, 5.43, 38.17], [3.29, 6.05, 37.9], [1.25, 6.36, 37.52], [2.58, 3.28, 37.16], [0.71, 3.98, 36.87], [5.11, 4.34, 36.47], [3.12, 4.91, 36.16], [1.19, 5.51, 35.62], [3.72, 6.59, 35.03], [1.76, 7.25, 34.73], [3.12, 3.96, 34.22], [1.19, 4.4, 33.82], [2.47, 1.23, 33.85], [3.79, 5.63, 33.07], [1.83, 6.17, 33.1], [3.01, 2.52, 32.49], [4.75, 0.56, 46.34], [0.78, 1.54, 45.62], [5.26, 2.03, 45.3], [0.17, 6.43, 45.02], [4.7, 6.93, 45.04], [6.04, 3.64, 44.43], [0.95, 0.45, 43.97], [5.38, 0.88, 43.71], [3.43, 1.45, 43.36], [1.51, 2.11, 42.93], [0.88, 6.88, 42.33], [5.36, 7.54, 41.82], [3.37, 0.54, 41.5], [1.33, 0.91, 41.14], [5.89, 1.6, 40.81], [4.03, 2.3, 40.49], [5.23, 6.39, 40.08], [0.05, 3.21, 39.82], [1.37, 0.03, 39.22], [3.97, 1.04, 38.77], [2.07, 1.64, 38.17], [0.06, 2.27, 37.91], [4.44, 2.59, 37.52], [5.82, 7.07, 37.2], [3.96, 0.19, 36.86], [1.92, 0.53, 36.53], [6.37, 1.12, 36.18], [4.48, 1.79, 35.65], [0.51, 2.87, 35.1], [5.05, 3.55, 34.56], [6.27, 0.08, 34.38], [4.4, 0.6, 33.91], [5.71, 5.02, 33.33], [0.52, 1.79, 33.35], [5.0, 2.35, 33.01], [6.42, 6.8, 32.57]], "relaxed_positions_A": [[5.59, 0.12, 7.66], [2.4, 0.72, 7.42], [1.26, 2.32, 8.73], [2.05, 5.76, 9.55], [5.32, 4.9, 9.51], [0.54, 1.14, 10.68], [3.79, 2.06, 10.69], [4.73, 6.29, 11.37], [3.18, 4.92, 12.59], [0.0, 3.77, 12.67], [1.39, 7.56, 13.69], [4.65, 1.13, 13.77], [3.11, 2.54, 14.96], [4.04, 5.9, 15.64], [0.87, 4.92, 15.73], [2.43, 1.13, 16.78], [5.7, 2.11, 16.86], [0.19, 6.33, 17.55], [5.09, 4.92, 18.73], [1.92, 3.77, 18.81], [3.3, 7.56, 19.83], [0.13, 1.13, 19.91], [5.03, 2.54, 21.1], [5.95, 5.9, 21.79], [2.78, 4.92, 21.87], [4.35, 1.13, 22.92], [1.18, 2.11, 23.0], [2.1, 6.33, 23.69], [0.57, 4.92, 24.87], [3.83, 3.77, 24.96], [5.18, 7.55, 25.87], [1.79, 1.18, 26.28], [0.11, 2.62, 27.47], [1.65, 5.72, 27.82], [4.85, 4.84, 27.81], [0.73, 1.28, 31.41], [3.31, 2.02, 28.95], [3.91, 7.61, 31.8], [2.85, 4.46, 31.15], [6.02, 4.13, 30.59], [0.92, 4.61, 46.71], [3.38, 5.59, 46.0], [1.43, 6.08, 45.68], [2.77, 2.9, 45.4], [0.87, 3.4, 45.42], [2.2, 7.69, 44.8], [3.56, 4.5, 44.35], [1.55, 4.93, 44.09], [-0.4, 5.49, 43.73], [4.12, 6.15, 43.31], [3.48, 3.35, 42.71], [1.53, 4.01, 42.2], [-0.46, 4.59, 41.88], [3.93, 4.96, 41.52], [2.06, 5.65, 41.18], [0.2, 6.35, 40.87], [1.4, 2.86, 40.46], [2.65, 7.26, 40.2], [3.97, 4.07, 39.6], [0.14, 5.09, 39.14], [4.67, 5.69, 38.55], [2.69, 6.28, 38.27], [0.66, 6.62, 37.91], [2.05, 3.53, 37.55], [0.2, 4.18, 37.28], [4.66, 4.55, 36.87], [2.74, 5.11, 36.5], [0.8, 5.74, 36.07], [3.3, 6.76, 35.43], [1.36, 7.41, 35.0], [2.67, 4.14, 34.62], [0.66, 4.57, 34.35], [2.05, 1.43, 34.18], [3.39, 5.74, 33.43], [1.43, 6.21, 33.42], [2.64, 2.83, 32.92], [4.13, 0.82, 46.71], [0.16, 1.8, 46.0], [4.65, 2.29, 45.68], [-0.44, 6.69, 45.4], [4.08, 7.19, 45.42], [5.42, 3.9, 44.8], [0.34, 0.71, 44.35], [4.77, 1.14, 44.09], [2.81, 1.7, 43.73], [0.9, 2.37, 43.31], [0.27, 7.14, 42.71], [4.74, 7.8, 42.2], [2.75, 0.8, 41.88], [0.72, 1.17, 41.52], [5.27, 1.86, 41.18], [3.42, 2.56, 40.87], [4.61, 6.65, 40.46], [-0.56, 3.47, 40.2], [0.75, 0.28, 39.6], [3.35, 1.3, 39.14], [1.45, 1.9, 38.55], [-0.54, 2.5, 38.29], [3.86, 2.84, 37.9], [5.26, 7.32, 37.57], [3.41, 0.4, 37.28], [1.45, 0.73, 36.88], [5.96, 1.33, 36.57], [4.06, 1.95, 36.07], [0.09, 2.99, 35.53], [4.65, 3.75, 34.98], [5.86, 0.32, 34.81], [3.95, 0.73, 34.23], [5.3, 5.25, 33.78], [0.13, 1.95, 33.67], [4.6, 2.52, 33.51], [6.08, 7.0, 32.96]], "largest_force_eV_per_A": 0.041}, "notes_on_the_results": {"warnings": ["The joined cell has rearranged, moving an atom of Se in K₂Se₃ by 2.5 Å, and another search could end elsewhere.", "The crystals have begun to react or mix, and the values include that. These atoms have lost at least half of their shortest bonds to their own crystal, and are bonded to the other: 3 Se of K₂Se₃ (from Se to Ti)."]}, "run_times": ["structure search with the learned potential PET-MAD and D3 (112 atoms): 338 s on 16 vCPUs (AMD EPYC).", "r²SCAN+rVV10 potentials and edges of a bulk crystal in our DFT code (10 atoms): 14 s on 16 vCPUs (AMD EPYC).", "HSE06 band edges of a bulk crystal in our DFT code (10 atoms): 18 s on 16 vCPUs (AMD EPYC).", "r²SCAN+rVV10 relaxation of a slab in our DFT code, 6 runs (40 to 112 atoms): 89 to 850 s each on 16 vCPUs (AMD EPYC, Intel Xeon).", "r²SCAN+rVV10 single point of a slab in our DFT code, 5 runs (40 to 112 atoms): 70 to 275 s each on 16 vCPUs (Intel Xeon)."]}